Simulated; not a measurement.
{"formula": "Ti2VAl", "space_group": "Cmcm", "property": "plasma frequency and Fermi velocity", "method": {"name": "r²SCAN", "program": "The DFT code and BoltzTraP2 26.3.1", "known_error": "In our tests on 28 metals, its plasma frequencies missed the measured ones by 13% in the median and were mostly too high, most of all in the magnets Fe and FeSn, at 1.7 and 2.6 times the measured."}, "notes": ["BoltzTraP2 interpolated the bands from 704 irreducible k-points. The sums over the Fermi surface are at 300 K, without spin–orbit coupling. The plasma frequency is Drude's, unscreened. All electrons are taken to have one mean free path λ, which isn't calculated. Correlations that make electrons heavier are left out.", "These are the figures of the magnetic order that is given, and can change much with that order.", "The remaining notes are on the crystal's structure and ground state.", "r²SCAN can give a metal moments that are too large, or that the real one lacks, and can choose the wrong order."], "values": {"plasma_frequency_eV": 2.07, "rms_fermi_velocity_1e5_m_per_s": 2.19, "resistivity_times_mean_free_path_1e-16_ohm_m2": 27.6, "lowest_plasma_frequency_eV": 1.95, "highest_plasma_frequency_eV": 2.2, "resistivity_times_mean_free_path_along_best_axis_1e-16_ohm_m2": 24.9, "resistivity_times_mean_free_path_along_worst_axis_1e-16_ohm_m2": 32.6, "spin_polarisation_of_current_percent": -25}, "structure": {"cell": {"a": 6.139, "b": 9.247, "c": 4.529}, "sites": [["Ti", "8g", 0.2454, 0.1064, 0.25], ["V", "4c", 0, 0.3633, 0.25], ["Al", "4c", 0, 0.8469, 0.25]], "relaxed_in": "r²SCAN", "starting_structure": "a guess, made by putting other elements into another crystal's structure, and relaxing or resizing it with learned potentials"}, "ground_state": {"method": "r²SCAN", "program": "dft", "energy_above_hull_meV_per_atom": 3, "magnetic_order": "ferromagnetic"}, "notes_on_the_results": {"notes": ["The plasma frequency is 2.20 eV along b, 2.05 along a and 1.95 along c, with a root mean square of 2.07.", "The resistivity times λ is 24.9 × 10⁻¹⁶ Ω m² along a, 26.4 along b and 32.6 along c, with a harmonic mean of 27.6.", "The mean plasma frequency is 1.26 eV for the majority spin and 1.64 eV for the minority spin, which add in squares. In these sums the two spins have 0.11 and 0.44 states per eV and atom, with root-mean-square velocities of 2.97 and 1.94 × 10⁵ m/s. With one relaxation time, the current's spin polarisation is 25%, in favour of the minority spin."]}, "run_times": {"this_property": ["r²SCAN single point with band energies, 5 runs (8 atoms, 672 k-points, spin-polarised): from 19 s (bands at 283 k-points) to 28 s (bands at 320 k-points) on 16 vCPUs (Intel Xeon), summing to 2.0 min.", "BoltzTraP2, band interpolation and Boltzmann transport, 3 runs (8 atoms, 13 bands): from 6 s (106 irreducible k-points) to 10 s (704 irreducible k-points) on 4 vCPUs (AMD EPYC), summing to 23 s.", "Together these used 33 vCPU-minutes."]}}